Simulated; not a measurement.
{"series": "Core-level shifts of the host's atoms around a guest on a site of Ga next to In on a site of Ga in β-Ga₂O₃", "what_changes": "the guest and the charge, and with them at times the shape or the kind of site", "about": "These values are gathered from the members' own records, and the series may have further members that aren't given here. A pair of members is compared in the methods that have both. The methods disagree on it if two put it in opposite orders, each by more than any stated margin, and it's otherwise too close to tell if one is within that margin. Signs are counted likewise. A percentage is null where the mean size is within the margin. Agreement between methods doesn't show that they're right.", "quantities": [{"quantity": "the O 1s shift of any O that is bonded to H, or else of the defect's own O, or else of the one whose bonds it changes most, or if our count of bonds finds none, of the one within 5.5 Å that has the largest initial-state shift, against its own site in the perfect crystal (or, if it's on none, the mean of the sites), in eV", "methods_and_checks": ["Each is a ΔSCF shift in VASP, with a whole core hole, on r²SCAN's structure in a cell of 170 sites, and is positive for a higher binding energy. A small v is a vacancy. This method missed its lab check: r²SCAN's shifts of hosts' atoms were a mean 56% off those measured for the same bonds at surfaces, at interfaces and in films, mostly too large at charged defects and too small at neutral ones, and its shifts of guests were 89% off. That of Si–H in silicon had the wrong sign, and no metal's line was checked."], "members": [{"member": "Al_Ga–In_Ga(0)", "note": "The O is on or near a site of its own, 1.9 Å from the nearest part of the defect, and has 1 Ga at 1.83 Å, 1 Al at 1.86 Å and 1 In at 2.10 Å. The site of Ga that holds Al is of kind 2 of 2, which has 6 O at 1.94 to 2.07 Å in the perfect crystal. The site of Ga that holds In is of kind 2 of 2, which has 6 O at 1.94 to 2.07 Å in the perfect crystal.", "r²SCAN": -0.15, "HSE06": -0.15, "PBEsol": -0.15}, {"member": "Be_Ga–In_Ga(-1)", "note": "The O is on or near a site of its own, 1.7 Å from the nearest part of the defect, and has 1 Be at 1.65 Å, 1 Ga at 1.91 Å and 1 In at 2.08 Å. The site of Ga that holds Be is of kind 1 of 2, which has 4 O at 1.84 to 1.87 Å in the perfect crystal. The site of Ga that holds In is of kind 2 of 2, which has 6 O at 1.94 to 2.07 Å in the perfect crystal.", "r²SCAN": -1.14, "HSE06": -1.15, "PBEsol": -1.1}, {"member": "Ca_Ga–In_Ga(-1)", "note": "The O is on or near a site of its own, 2.2 Å from the nearest part of the defect, and has 2 Ga at 1.83 to 2.00 Å, 1 In at 2.17 Å and 1 Ca at 2.27 Å. The site of Ga that holds Ca is of kind 2 of 2, which has 6 O at 1.94 to 2.07 Å in the perfect crystal. The site of Ga that holds In is of kind 2 of 2, which has 6 O at 1.94 to 2.07 Å in the perfect crystal.", "r²SCAN": -0.81, "HSE06": -0.81, "PBEsol": -0.8}, {"member": "Ge_Ga–In_Ga(+1)", "note": "The O is on or near a site of its own, 1.8 Å from the nearest part of the defect, and has 1 Ge at 1.76 Å, 1 Ga at 1.87 Å and 1 In at 2.13 Å. The site of Ga that holds Ge is of kind 1 of 2, which has 4 O at 1.84 to 1.87 Å in the perfect crystal. The site of Ga that holds In is of kind 2 of 2, which has 6 O at 1.94 to 2.07 Å in the perfect crystal.", "r²SCAN": 1.03, "HSE06": 1.06, "PBEsol": 0.96}, {"member": "Hf_Ga–In_Ga(+1)", "note": "The O is on or near a site of its own, 2.1 Å from the nearest part of the defect, and has 2 Ga at 1.88 to 2.12 Å, 1 Hf at 2.15 Å and 1 In at 2.19 Å. The site of Ga that holds Hf is of kind 2 of 2, which has 6 O at 1.94 to 2.07 Å in the perfect crystal. The site of Ga that holds In is of kind 2 of 2, which has 6 O at 1.94 to 2.07 Å in the perfect crystal.", "r²SCAN": 0.42, "HSE06": 0.44, "PBEsol": 0.38}, {"member": "In_Ga–In_Ga(0)", "note": "The O is on or near a site of its own, 2.2 Å from the nearest part of the defect, and has 2 Ga at 1.86 to 2.06 Å and 2 In at 2.16 to 2.20 Å. The site of Ga that holds In is of kind 2 of 2, which has 6 O at 1.94 to 2.07 Å in the perfect crystal. The site of Ga that holds In is of kind 2 of 2, which has 6 O at 1.94 to 2.07 Å in the perfect crystal. Another O shifts the other way, by +0.12 eV in r²SCAN.", "r²SCAN": -0.1, "HSE06": -0.09, "PBEsol": -0.11}], "agreement": {"margin": 0.1, "all methods": {"on_each_member's_sign": {"agree": 5, "disagree": 0, "too_close_to_tell": 1}, "on_each_pair's_order": {"agree": 14, "disagree": 0, "too_close_to_tell": 1}}, "HSE06 against r²SCAN": {"on_each_member's_sign": {"agree": 5, "disagree": 0, "too_close_to_tell": 1}, "on_each_pair's_order": {"agree": 14, "disagree": 0, "too_close_to_tell": 1}, "mean_difference": 0.00833, "mean_absolute_difference_as_percent_of_the_mean_size": 1.9, "mean_absolute_difference_in_changes_between_members_as_percent_of_their_mean_size": 1.9}, "PBEsol against r²SCAN": {"on_each_member's_sign": {"agree": 5, "disagree": 0, "too_close_to_tell": 1}, "on_each_pair's_order": {"agree": 14, "disagree": 0, "too_close_to_tell": 1}, "mean_difference": -0.0117, "mean_absolute_difference_as_percent_of_the_mean_size": 4.7, "mean_absolute_difference_in_changes_between_members_as_percent_of_their_mean_size": 4.9}}}]}